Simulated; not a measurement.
{"property": "cleavage with guests", "host": "Co", "host_structure": "hcp", "plane": "(0 0 0 1)", "guest": "Zr on Co sites", "coverage": "4.78 per nm², which is 1 in 4 of the plane's own cells", "series": ["The cleavage of hcp Co on (0 0 0 1), with guests on Co sites, 1 in 4 cells", "The cleavage of hcp Co on (0 0 0 1), with Zr on Co sites"], "definition": "The guests lie in an ordered sheet at the cut. The work of separation is the energy to part the crystal at a cut, per unit area, and so is the sum of the two new faces' energies. The rigid one moves the two sides apart with no atom relaxed, and the traction is its slope with the opening. The relaxed work's change for each guest is the guest's energy on the new face less that in the crystal, which is the segregation energy in Rice and Wang's theory of embrittlement. A negative one weakens the crystal. The number of guests is fixed, as in a fast fracture, and every cell is neutral. The relaxed work takes them from their lowest form in the crystal to their lowest on a face, and the rigid one parts the crystal as it has relaxed around them. The rigid values are those of one cut. The cut one layer further along, or one that leaves the guests on the other half, can be weaker. Other defects of the same atoms in the crystal, such as an interstitial guest beside a vacancy, weren't searched, and may be lower. The z axis is the plane's normal, so a slab's upper face is (0 0 0 1).", "method": "PBEsol in VASP 6.6.1 (a patched build), on 32 sites that are 15.9 Å thick, in a cell of 4.91 × 4.91 Å at 60°, with about 12.5 Å of vacuum once they're apart. The learned potential PET-OMat ranked the plane's cuts, of which PBEsol's lowest was taken, and searched the clean faces for a reconstruction in this cell. It then relaxed the guest from the faces' outermost Co sites, and from each sort of Co site in the crystal, in 22 relaxations. PBEsol relaxed the lowest forms, and every value and structure here is DFT's. In the crystal the plane's lattice and the cell's lean were held, and its height relaxed on the coarser mesh, so the traction at no opening isn't quite zero. The guest was given no moment of its own in its relaxations. Proposed forms in which a layer peels off, or a whole dense plane of a clean face slides onto other sites, were left out, since in a metastable crystal they begin another phase. The slab's middle, with 8 of its atoms, was held as in the crystal. The rest was relaxed on 36 k-points, and the energy is on 81 k-points, with Methfessel–Paxton smearing of 0.16 eV and, where its faces differ, a dipole correction. A relaxation had that only if the slab has a gap and its two vacuum levels differ by over 1 eV. The closed cell has the same points in the plane, and its cut was opened by lengthening its third vector, with fewer points along that as it opens, which can move the curve's tail by up to 3% of the work. All values are from plane waves to 600 eV and the PAW datasets Co_sv_GW and Zr_sv_GW. Stresses were corrected for the basis's Pulay stress. The runs had collinear spin, from a ferromagnetic start. r²SCAN, RPBE and r²SCAN+rVV10 repeated the key energies, and the traction at PBEsol's peak, as single points on its structures, strained to their own lattices, but for r²SCAN+rVV10, which is on r²SCAN's. The other functionals had the starting moments of PBEsol's magnetic states, and tried no others. Bader's charges are from critic2. Neighbours are listed out to 2.98 Å, or to 1.22 times the nearest one's distance if that is more, and gaps are those on the k-mesh. There is no spin–orbit coupling, zero-point motion or temperature.", "known_errors": "On the cases calculated so far, the main method missed its check against published measurements, most of them taken from abstracts or at second hand: against solutes' measured enthalpies of segregation to elements' surfaces, the sign was right in 63 of 69. The size was off by 85% (0.33 eV) at the median of 30, and typically 1.7 times the measured one, and the order was right in 87% of the pairs whose measurements differ by over 30%. In a few tests, a finer k-mesh, a thicker slab or single points in a second code, our DFT code, moved a guest's change in the relaxed work by about 0.01 eV, or under 1% of its cell's work. A harder search of 9 random cases moved none by over 0.01 eV. Those forms are included, but a face, or a guest on a site, may have a lower one too. The changes in the rigid work and the traction depend far more on the guest's form, and on how it lies to the cut: with N in AlN, two equally low forms give the first as 0.0 and −1.0 eV. r²SCAN overstates ferromagnetic metals' moments, so PBEsol is the main method here.", "change_in_the_relaxed_work_eV_per_guest": {"PBEsol": -1.2, "r2SCAN": -1.17, "RPBE": -0.94, "r2SCAN+rVV10": -1.22}, "agreement_on_that_change": "The methods agree on the sign. They span 0.28 eV, or 25% of their mean size.", "change_in_the_relaxed_work_percent": {"PBEsol": -18.2, "r2SCAN": -20.3, "RPBE": -18.0, "r2SCAN+rVV10": -18.2}, "change_in_the_rigid_work_eV_per_guest": {"PBEsol": -0.46, "r2SCAN": -0.39, "RPBE": -0.32, "r2SCAN+rVV10": -0.42}, "change_in_the_peak_traction_percent": {"PBEsol": -10.9, "r2SCAN": -13.4, "RPBE": -10.3, "r2SCAN+rVV10": -13.0}, "agreement_on_the_traction's_change": "The methods agree on the sign. They span 3.1 percentage points, or 26% of their mean size.", "relaxed_work_of_separation_J_per_m2": {"with_guests": {"PBEsol": 4.15, "r2SCAN": 3.49, "RPBE": 3.11, "r2SCAN+rVV10": 4.15}, "clean": {"PBEsol": 5.07, "r2SCAN": 4.38, "RPBE": 3.8, "r2SCAN+rVV10": 5.07}}, "peak_traction_GPa": {"with_guests": {"PBEsol": 32.4, "r2SCAN": 30.1, "RPBE": 25.9, "r2SCAN+rVV10": 32.0}, "clean": {"PBEsol": 36.3, "r2SCAN": 34.7, "RPBE": 28.9, "r2SCAN+rVV10": 36.9}}, "cut": {"bonds_broken_in_the_cell": "12 Co–Co of 2.44 Å", "outermost_atoms": "4 Co on both faces", "gap_between_its_atomic_planes_ang": 1.98}, "perfect_crystal_PBEsol": {"space_group": "P6_3/mmc (194)", "conventional_cell_to_which_the_indices_refer": {"a_ang": 2.457, "c_ang": 3.969, "gamma": 120.0}, "atoms": [{"element": "Co", "neighbours_ang": "6 Co at 2.439, 6 Co at 2.457", "bader_charge_e": 0.0, "moment_muB": 1.64}]}, "guest_in_the_crystal_PBEsol": {"distance_from_the_cut's_middle_ang": 1.08, "neighbours_ang": "6 Co at 2.457, 6 Co at 2.601", "bader_charge_e": 1.26, "moment_muB": -0.26, "expansion_along_the_normal_ang": 0.26, "starts_on_the_coarser_mesh": [{"start": "one of the search's", "ended": "as the one given"}], "structure": {"cell_ang": [[4.915, 0.0, 0.0], [2.457, 4.256, 0.0], [0.0, 0.0, 16.131]], "atoms_ang": ["Co -1.229 -0.745 1.148", "Co -1.229 0.709 3.073", "Co -1.229 -0.711 5.072", "Co -1.229 0.709 7.057", "Co -1.229 -0.711 9.042", "Co -1.229 0.709 11.041", "Co -1.229 -0.745 12.966", "Co 0.031 1.436 1.148", "Co -0.009 2.843 3.094", "Co 0.002 1.420 5.072", "Co 0.002 2.836 7.057", "Co 0.002 1.420 9.042", "Co -0.009 2.843 11.021", "Co 0.031 1.436 12.966", "Co 0.013 2.830 15.123", "Co 1.229 -0.709 0.971", "Co 1.229 0.699 3.094", "Co 1.229 -0.709 5.080", "Co 1.229 0.712 7.057", "Co 1.229 -0.709 9.034", "Co 1.229 0.699 11.021", "Co 1.229 -0.709 13.144", "Co 1.229 0.724 15.123", "Co 2.427 1.436 1.148", "Co 2.467 2.843 3.094", "Co 2.456 1.420 5.072", "Co 2.455 2.836 7.057", "Co 2.456 1.420 9.042", "Co 2.467 2.843 11.021", "Co 2.427 1.436 12.966", "Co 2.445 2.830 15.123", "Zr -1.229 0.709 15.123"]}}, "guest_on_a_face_PBEsol": {"face": "upper", "height_over_the_host's_outermost_atom_ang": 0.66, "neighbours_ang": "6 Co at 2.545, 3 Co at 2.932", "bader_charge_e": 1.22, "moment_muB": -0.31, "work_function_eV": {"upper_face": 3.54, "lower_face": 5.14}, "moment_muB_per_cell": 47.25, "starts_on_the_coarser_mesh": [{"start": "one of the search's", "ended": "as the one given"}], "structure": {"cell_ang": [[4.915, 0.0, 0.0], [2.457, 4.256, 0.0], [0.0, 0.0, 26.4]], "atoms_ang": ["Co -1.229 -0.709 6.297", "Co -1.229 0.710 8.226", "Co -1.229 -0.708 10.234", "Co -1.229 0.710 12.203", "Co -1.229 -0.709 14.188", "Co -1.229 0.710 16.153", "Co -1.229 -0.696 18.152", "Co 0.000 1.419 6.297", "Co -0.001 2.838 8.224", "Co -0.001 1.419 10.234", "Co -0.001 2.838 12.203", "Co -0.001 1.419 14.188", "Co 0.003 2.836 16.174", "Co -0.012 1.413 18.152", "Co -0.004 2.840 20.061", "Co 1.228 -0.709 6.297", "Co 1.228 0.709 8.224", "Co 1.228 -0.709 10.234", "Co 1.228 0.710 12.203", "Co 1.228 -0.709 14.188", "Co 1.228 0.714 16.174", "Co 1.228 -0.709 18.137", "Co 1.228 0.706 20.061", "Co 2.457 1.419 6.297", "Co 2.457 2.838 8.224", "Co 2.457 1.419 10.234", "Co 2.457 2.838 12.203", "Co 2.457 1.419 14.188", "Co 2.453 2.836 16.174", "Co 2.468 1.413 18.152", "Co 2.460 2.840 20.061", "Zr -1.229 0.710 20.725"]}}, "clean_slab_PBEsol": {"work_function_eV": 5.13, "moment_muB_per_cell": 51.3, "largest_move_from_the_crystal's_sites_ang": 0.04}, "rigid_opening_with_guests_PBEsol": {"columns": ["opening_ang", "energy_J_per_m2", "traction_GPa", "largest_moment_muB"], "rows": ["0 | 0.0 | 0.28 | 1.65", "0.25 | 0.364 | 24.8 | 1.68", "0.45 | 0.943 | 31.5 | 1.74", "0.58 | 1.363 | 32.4 | 1.76", "0.65 | 1.588 | 32.1 | 1.77", "0.9 | 2.348 | 28.2 | 1.8", "1.4 | 3.503 | 17.8 | 1.81", "2.2 | 4.404 | 6.3 | 1.81", "apart | 4.793 | – | 1.81"]}, "rigid_opening_clean_PBEsol": {"columns": ["opening_ang", "energy_J_per_m2", "traction_GPa", "largest_moment_muB"], "rows": ["0 | 0.0 | -0.28 | 1.64", "0.25 | 0.416 | 28.7 | 1.7", "0.45 | 1.076 | 35.7 | 1.74", "0.54 | 1.403 | 36.3 | 1.75", "0.65 | 1.801 | 35.6 | 1.76", "0.9 | 2.638 | 30.7 | 1.77", "1.4 | 3.866 | 18.5 | 1.77", "2.2 | 4.782 | 6.15 | 1.76", "apart | 5.146 | – | 1.75"]}, "run_times": ["PBEsol relaxation of the crystal, in VASP (2 atoms): 621 s on 16 vCPUs (AMD EPYC).", "a search of cuts and their faces on the learned potential PET-OMat (8 atoms): 59 s on 16 vCPUs (Intel Xeon).", "PBEsol relaxation of a slab, in VASP (8 atoms): 302 s on 16 vCPUs (AMD EPYC).", "PBEsol relaxation of a slab, from a shake, in VASP (8 atoms): 1,439 s on 16 vCPUs (AMD EPYC).", "a search of faces in a wider cell on the learned potential PET-OMat (32 atoms): 174 s on 16 vCPUs (AMD EPYC).", "PBEsol relaxation of a slab, in VASP, 2 runs (32 atoms): 1,550 to 2,424 s each on 32 vCPUs (AMD EPYC).", "PBEsol relaxation of a slab, from a shake, in VASP (32 atoms): 11,668 s on 32 vCPUs (AMD EPYC).", "a search of a guest's sites on the learned potential PET-OMat (32 atoms): 68 s on 16 vCPUs (AMD EPYC).", "PBEsol single point of the closed cell, in VASP, 3 runs (32 atoms): 987 to 1,244 s each on 32 vCPUs (AMD EPYC, Intel Xeon).", "PBEsol single point of a slab, in VASP, 4 runs (32 atoms): 1,635 to 2,863 s each on 32 vCPUs (AMD EPYC).", "PBEsol single point of a partly opened cut, in VASP, 14 runs (32 atoms): 1,065 to 2,525 s each on 32 vCPUs (AMD EPYC, Intel Xeon).", "r²SCAN relaxation of the crystal, in VASP (2 atoms): 538 s on 16 vCPUs (AMD EPYC).", "r²SCAN single point of the closed cell, in VASP, 2 runs (32 atoms): 1,432 to 1,689 s each on 32 vCPUs (AMD EPYC).", "r²SCAN single point of a slab, in VASP, 4 runs (32 atoms): 1,884 to 4,656 s each on 32 vCPUs (AMD EPYC, Intel Xeon).", "r²SCAN single point of a partly opened cut, in VASP, 2 runs (32 atoms): 2,935 to 3,468 s each on 32 vCPUs (AMD EPYC).", "RPBE relaxation of the crystal, in VASP (2 atoms): 219 s on 16 vCPUs (AMD EPYC).", "RPBE single point of the closed cell, in VASP, 2 runs (32 atoms): 1,320 to 1,345 s each on 32 vCPUs (AMD EPYC).", "RPBE single point of a slab, in VASP, 4 runs (32 atoms): 1,266 to 5,503 s each on 32 vCPUs (AMD EPYC, Intel Xeon).", "RPBE single point of a partly opened cut, in VASP, 2 runs (32 atoms): 1,412 to 1,951 s each on 32 vCPUs (AMD EPYC, Intel Xeon).", "r²SCAN+rVV10 single point of the closed cell, in VASP, 2 runs (32 atoms): 2,122 to 2,152 s each on 32 vCPUs (AMD EPYC, Intel Xeon).", "r²SCAN+rVV10 single point of a slab, in VASP, 4 runs (32 atoms): 2,270 to 4,231 s each on 32 vCPUs (AMD EPYC, Intel Xeon).", "r²SCAN+rVV10 single point of a partly opened cut, in VASP, 2 runs (32 atoms): 3,160 to 3,358 s each on 32 vCPUs (AMD EPYC, Intel Xeon).", "PBEsol relaxation of the crystal with its guest, in VASP (32 atoms): 5,838 s on 32 vCPUs (AMD EPYC)."]}